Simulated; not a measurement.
{"property": "structure and energy of a dislocation's core", "host": "C", "host_structure": "diamond-cubic", "dislocation": "perfect 60° dislocation", "burgers_vector": "1/2⟨110⟩, 2.52 Å long", "line": "⟨110⟩", "glide_plane": "{111}", "form": "glide set, with a 5/7 ring and its core atoms paired along the line (rings as seen along the line)", "series": "The perfect 60° dislocation by host and by form, and the dislocations of diamond.", "cell": "A periodic cell of 288 atoms, 5.0 Å long along the line, has two straight dislocations of opposite sign. Each lies 12 Å from the nearest other, and the cell was strained to cancel its mean stress, except along the line. They were begun undissociated, and the cell is too small for widely split partials.", "method": "Plane-wave PAW DFT, at 0 K, with no vibrations or spin–orbit coupling. Every run has a cutoff of 330 eV (the middle of its fade, and below the program's default for many elements) and Gaussian smearing of 0.01 eV. r²SCAN relaxed the structures, at its own lattice. The values in HSE06 and a dielectric-dependent r²SCAN hybrid (17.3% exact exchange, which is 1/ε∞ in r²SCAN) are single points on those. Each supercell's energy follows the DFT code's search for lower electronic states, magnetic ones included. Forces are under 0.005 eV/Å on a 1×1×2 k-mesh that is shifted by a quarter step. The final energies and bands are on Γ-centred meshes, of 1×1×6 in r²SCAN, and 1×1×4 in HSE06 and the dielectric-dependent r²SCAN hybrid.", "search": "Classical potentials, fitted to other crystals of this sort or to this one, relaxed 9527 starts from elasticity, some after heating. DFT relaxed 4 of their low or well-known forms. The learned potential PET-MAD then relaxed 320 random leaps from the lowest, and DFT relaxed none of its other forms. Only neutral cells of this period were tried.", "definition": "Energies are for each Å of one dislocation, as the mean of the two. The excess is over the same atoms in the perfect crystal, and depends on this cell. The core's energy is that less the array's anisotropic elastic energy, such that a lone dipole of width d along x has 2 E_core + 2 K ln(d/b). So it depends on the choice of b as the core's radius. The excess volume is the cell's over the crystal's for the same atoms, at the crystal's length along the line. Forms are compared by the core's energy, with r²SCAN's elastic energies in every method.", "known_errors": "This kind of calculation missed its check against measurements. Only 4 of 11 HSE06 level depths were within a factor of 1.5 (median error 61%), and those of partials in CdTe, ZnSe and GaN, which charge each other in these cells, were 680–850% too deep. r²SCAN matched 9 of 11 imaged forms, no better than guessing, missing AlN's edge and GaN's mixed core. Two spacings in CdTe were 1% and 11% too wide. Energies and bond lengths are unchecked. For the lowest forms of 12 partials and Lomer dislocations, a cell with 1.8 times the atoms changed the core's energy by 0.005 eV/Å (2%) on average, and the array's HSE06 gap by 0.05 eV (5%). Split and metallic cores can change several times as much. In 19 random cases, twice as many leaps from another seed found a lower form twice, by up to 0.015 eV/Å (4%), and once missed the first search's, by 0.07 eV/Å (12%). In 58 tests of r²SCAN, PBEsol and RPBE on small cells, these settings gave forces within 0.5% of those at 600 eV with the default cores.", "excess_energy_eV_per_ang": {"r²SCAN": 3.746, "HSE06": 3.812, "dielectric-dependent r²SCAN hybrid": 3.875}, "agreement": "They span 0.129 eV/Å, or 3% of their mean size.", "in_r²SCAN": {"core_energy_eV_per_ang": 1.165, "elastic_energy_eV_per_ang": 2.581, "prefactor_K_eV_per_ang": 1.817, "excess_volume_ang3_per_ang": 2.1, "crystal": {"lattice_ang": {"a": 3.56}, "stiffness_GPa": {"C11": 1115, "C12": 120, "C44": 589}}}, "forms": {"energy_over_r²SCAN's_lowest_form_eV_per_ang": {"glide set, with a 5/7 ring and its core atoms paired along the line (rings as seen along the line)": {"r²SCAN": 0.0, "HSE06": 0.0, "dielectric-dependent r²SCAN hybrid": 0.0}, "another bonding, which relaxed from the start 'shuffle set, reconstructed', split or spread over 5 Å": {"r²SCAN": 0.47, "HSE06": 0.508, "dielectric-dependent r²SCAN hybrid": 0.469}, "another bonding, which relaxed from the start 'shuffle set, with a fivefold column'": {"r²SCAN": 0.662, "HSE06": 0.753, "dielectric-dependent r²SCAN hybrid": 0.696}}, "agreement": "No method puts another form more than 0.005 eV/Å below r²SCAN's lowest.", "caution": "Some of these results are doubtful; see the notes after them.", "starts_that_gave_no_form_of_their_own": {"glide set, with a 5/7 ring and a single period": "It became like the form: glide set, with a 5/7 ring and its core atoms paired along the line (rings as seen along the line)."}, "notes_on_the_results": {"caution": ["The forms' two cores ended from 11 to 14 Å apart along x. The elastic term makes up for that only roughly: one 60° core of Si differed by 0.06 eV/Å (18%) between 17 and 21 Å."]}}, "Kohn_Sham_levels": {"about": "In eV above the perfect crystal's valence edge, as the potential at the atoms farthest from the cores places it, and at the mesh's k-points. Each lowest_empty_level includes any fall that r²SCAN finds on a mesh with 3×3 points across the line, which catches valleys away from Γ. They include the shifts from the array's strain. Where has_gap is false, bands overlap or are partly filled. bands has up to four filled and four empty ones that reach into the gap (in a magnetic cell each is one spin's), each as its lowest and highest level, its filling, and at its end nearest mid-gap its shares within 2.3 bonds of each core (where an even spread gives 0.11).", "r²SCAN": {"crystal's_gap": 4.38, "highest_filled_level": 0.05, "lowest_empty_level": 3.38, "has_gap": true}, "HSE06": {"crystal's_gap": 5.29, "highest_filled_level": 0.05, "lowest_empty_level": 4.3, "has_gap": true, "bands": [[-0.72, 0.05, 1.0, 0.07, 0.07], [4.3, 4.88, 0.0, 0.1, 0.1], [4.61, 4.94, 0.0, 0.13, 0.13], [4.62, 5.26, 0.0, 0.18, 0.18], [4.93, 5.34, 0.0, 0.25, 0.25]]}, "dielectric-dependent r²SCAN hybrid": {"crystal's_gap": 5.59, "highest_filled_level": 0.05, "lowest_empty_level": 4.59, "has_gap": true}}, "structure_in_r²SCAN": {"about": "z is along the line, and y normal to {111}. The atoms nearest to a core are given as element, x, y and z in Å from its middle, and Löwdin charge in e (less the cell's mean). Atoms count as bonded within 1.2 times the crystal's bond.", "cell_ang": [[12.01, -12.44, -0.66], [14.24, 12.44, 0.47], [0.0, 0.0, 5.03]], "one of the two cores": {"period_ang": 5.03, "in_5.03_ang_of_line": {"rings_of_3_4_5_or_7_atoms": {"5": 5, "7": 6}, "atoms_without_their_four_usual_neighbours": {}}, "shortest_and_longest_bonds_ang": {"C–C": [1.45, 1.84]}, "least_and_greatest_bond_angle_deg": [93, 139], "least_and_greatest_Voronoi_volume_percent_over_the_crystal's": [-11.4, 23.7], "atoms": ["C -0.44 1.09 4.39 -0.01", "C -0.52 1.15 1.06 0.00", "C 0.93 1.00 1.78 -0.03", "C 1.03 0.96 4.36 0.01", "C 1.51 0.35 3.06 0.01", "C 1.61 0.35 0.56 0.01", "C -1.65 0.32 3.99 0.00", "C 1.22 -1.19 3.01 0.00", "C 1.25 -1.19 0.50 -0.01", "C -1.71 0.36 1.40 0.00", "C -0.51 -1.68 2.87 -0.01", "C -0.51 -1.68 0.35 -0.02", "C -1.35 -1.19 1.54 0.00", "C -1.35 -1.22 4.06 0.00", "C -2.46 0.83 2.64 0.00", "C -0.70 2.51 3.72 -0.03", "C 1.92 -1.77 4.28 0.00", "C 1.92 -1.78 1.77 0.00", "C -2.55 0.81 0.11 0.02", "C -0.73 2.59 1.12 0.01", "C 1.28 2.47 2.06 0.00", "C 1.33 2.48 4.59 0.00"]}}, "run_times": ["r²SCAN relaxations of a clean dipole's atoms and cell, in the DFT code, 2 runs (288 atoms): 228 to 241 s each on 8 vCPUs (AMD EPYC).", "r²SCAN band edges of a clean dipole, in the DFT code, 2 runs (288 atoms): 14 to 17 s each on 16 vCPUs (AMD EPYC).", "r²SCAN band edges of a clean dipole, in the DFT code (288 atoms): 14 s on one H200.", "r²SCAN single point of a clean dipole, with a search for lower electronic states, in the DFT code (288 atoms): 126 s on 8 vCPUs (AMD EPYC).", "HSE06 single point of a clean dipole, with a search for lower electronic states, in the DFT code (288 atoms): 15 s on one H200.", "dielectric-dependent r²SCAN hybrid single point of a clean dipole, with a search for lower electronic states, in the DFT code (288 atoms): 28 s on one H200.", "a search for other forms of the cores, with the learned potential PET-MAD, 2 runs (288 atoms): 770 to 1,020 s each on 16 vCPUs (AMD EPYC).", "r²SCAN single point of the perfect supercell, with a search for lower electronic states, in the DFT code (288 atoms): 95 s on 8 vCPUs (AMD EPYC).", "HSE06 single point of the perfect supercell, with a search for lower electronic states, in the DFT code (288 atoms): 19 s on one H200.", "dielectric-dependent r²SCAN hybrid single point of the perfect supercell, with a search for lower electronic states, in the DFT code (288 atoms): 19 s on one H100."]}